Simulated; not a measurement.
{"formula": "Rh4SiP", "space_group": "R-3m", "property": "plasma frequency and Fermi velocity", "method": {"name": "r²SCAN", "program": "The DFT code and BoltzTraP2 26.3.1", "known_error": "In our tests on 28 metals, its plasma frequencies missed the measured ones by 13% in the median and were mostly too high, most of all in the magnets Fe and FeSn, at 1.7 and 2.6 times the measured."}, "notes": ["BoltzTraP2 interpolated the bands from 1794 irreducible k-points. The sums over the Fermi surface are at 300 K, without spin–orbit coupling. The plasma frequency is Drude's, unscreened. All electrons are taken to have one mean free path λ, which isn't calculated. Correlations that make electrons heavier are left out."], "values": {"plasma_frequency_eV": 6.93, "rms_fermi_velocity_1e5_m_per_s": 7.6, "resistivity_times_mean_free_path_1e-16_ohm_m2": 8.07, "lowest_plasma_frequency_eV": 6.91, "highest_plasma_frequency_eV": 6.97, "resistivity_times_mean_free_path_along_best_axis_1e-16_ohm_m2": 7.96, "resistivity_times_mean_free_path_along_worst_axis_1e-16_ohm_m2": 8.13}, "structure": {"cell": {"a": 3.924, "c": 19.105}, "sites": [["Rh", "6c", 0, 0, 0.127], ["Rh", "6c", 0, 0, 0.3771], ["Si", "3a", 0, 0, 0], ["P", "3b", 0, 0, 0.5]], "relaxed_in": "r²SCAN", "starting_structure": "a guess, made by putting other elements into another crystal's structure, and relaxing or resizing it with learned potentials"}, "ground_state": {"method": "r²SCAN", "program": "dft", "energy_above_hull_meV_per_atom": 0, "magnetic_order": "none"}, "notes_on_the_results": {"notes": ["The plasma frequency is 6.91 eV in the ab plane and 6.97 along c, with a root mean square of 6.93. On their own k-mesh, these sums have 0.45 states per eV and atom at the Fermi level.", "The resistivity times λ is 8.13 × 10⁻¹⁶ Ω m² in the ab plane and 7.96 along c, with a harmonic mean of 8.07."]}, "run_times": {"this_property": ["r²SCAN single point with band energies, 5 runs (6 atoms, 500 k-points): from 9 s (bands at 98 k-points) to 21 s (bands at 320 k-points) on 4 vCPUs (AMD EPYC), summing to 77 s.", "r²SCAN single point with band energies, 2 runs (6 atoms, 500 k-points): 12 s (bands at 1,794 k-points) and 13 s (bands at 663 k-points) on 16 vCPUs (AMD EPYC).", "BoltzTraP2, band interpolation and Boltzmann transport, 4 runs (6 atoms, 6 bands): from 14 s (98 irreducible k-points) to 26 s (1,794 irreducible k-points) on 4 vCPUs (Intel Xeon), summing to 71 s.", "Together these used 17 vCPU-minutes."]}}